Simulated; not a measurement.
{"material": "P6₃/m Si₃N₄(10-10) on P6₃/mmc BN(0001)", "family": "junctions of semiconductors and insulators", "design": {"substrate": "BN", "film": "Si3N4", "fit": 1}, "method": "One abrupt interface between two stoichiometric slabs in vacuum, at 0 K, with the film strained to the substrate. Indices are on the axes of each space group's standard setting. Each crystal was relaxed beforehand in r²SCAN+rVV10 in VASP. The learned potential PET-MAD ranked its faces and endings, and with D3 chose the arrangement, and but for magnetic metals and some other magnets set the film's thinning and inner displacements and each slab's far face, which DFT holds as they are. r²SCAN+rVV10 in our DFT code (PAW, 480 eV, dipole correction) relaxed up to 6 Å on each side of the interface, and the same atoms of each slab alone, for up to three pairs of endings. The values are those of the pair with the highest work of separation less the cost of its two cuts, which is the potential's less what the bare slabs gain in DFT. Band edges are those of the unstrained bulk crystals in HSE06, plus any spin–orbit shift from r²SCAN in VASP, lined up by the atoms' potentials in each slab's middle, and followed to the interface along any field there.", "check_against_measurements": {"summary": "The valence offsets were compared with published measurements on 103 pairs, whatever face was measured, and the conduction offsets on 40, many of them derived from measured gaps. They were 0.91 and 0.93 eV off (root mean square). Half of the valence offsets were within 0.38 eV, but 19 missed by over 1 eV, and the worst by 3.9 eV. Sorted afterwards, those with a face that is said to be made neutral by a partly filled plane, or with a warning of a field, did no better than predicting no change, and those with a gap of over 6 eV were about 1.2 eV off. The work and the dipole are unchecked. About a fifth of the library was added after this comparison: most of its magnets, ordered alloys and semimetals, every crystal of over 24 atoms, and those with Pr, Nd or a noble gas.", "properties": {"valence offset": {"bar": "missed, with a mean error in a change of 0.92 eV, against a bar of 0.35 and 1.76 for predicting no change", "least_change_taken_as_resolved": "0.95 eV"}, "conduction offset": {"bar": "missed, with a mean error in a change of 0.70 eV, against a bar of 0.35 and 1.42 for predicting no change", "least_change_taken_as_resolved": "0.95 eV"}}}, "warnings": ["Nothing tests how far the two crystals would react in time, or whether this interface could be grown. Other faces, endings or oxygen contents can give very different values."], "caution": "Some of these results are doubtful; see the notes after them.", "substrate": {"formula": "BN", "space_group": "P6_3/mmc", "lattice_lengths_A": [2.502, 2.502, 6.471], "face": "(0001)", "cells_in_the_ending": 1, "outer_planes_before_relaxing": "BN, BN at 3.2 Å", "on_the_relaxed_bare_face": "each element's outermost atom lies at a depth of 0.0 Å for B and 0.0 Å for N", "hse06_gap_eV": 5.52, "r2scan_rvv10_gap_without_spin_orbit_coupling_eV": 4.72, "spin_orbit_coupling_included": false, "bare_ionisation_energy_eV": 6.59, "bare_electron_affinity_eV": 1.07}, "film": {"formula": "Si3N4", "space_group": "P6_3/m", "lattice_lengths_A": [7.597, 7.597, 2.903], "face": "(10-10)", "cells_in_the_ending": 1, "outer_planes_before_relaxing": "Si, N₃ at 0.6 Å, Si at 1.1 Å, Si at 1.5 Å", "on_the_relaxed_bare_face": "each element's outermost atom lies at a depth of 0.0 Å for N and 0.1 Å for Si", "note": "The lattice lengths are the unstrained crystal's, and the bare levels the strained film's.", "hse06_gap_eV": 5.79, "r2scan_rvv10_gap_without_spin_orbit_coupling_eV": 4.97, "spin_orbit_coupling_included": false, "bare_ionisation_energy_eV": 7.84, "bare_electron_affinity_eV": 2.05}, "fit": "3 cells of Si₃N₄(10-10) on 12 of BN(0001), with [1-210] along [1-210], in 65.1 Å² and 270 atoms; the film is strained by −0.5% and −1.2% in the plane and +0.7% along its normal", "values": {"valence_offset_eV": 0.47, "conduction_offset_eV": 0.75, "work_of_separation_J_per_m2": 0.58, "shortest_distance_across_A": 1.99, "interface_dipole_eV": 1.73, "alignment": "staggered (type II), with the lower conduction edge in BN and the higher valence edge in Si₃N₄"}, "standard_errors": {}, "definitions": {"valence_offset_eV": "The film's valence edge less the substrate's.", "conduction_offset_eV": "The film's conduction edge less the substrate's.", "work_of_separation_J_per_m2": "The energy to part the interface into two relaxed slabs, with the film still strained.", "shortest_distance_across_A": "The shortest distance between an atom of the substrate and one of the film.", "interface_dipole_eV": "How far joining raises the film's levels against the substrate's, from where a common vacuum level puts them."}, "search": ["the learned potential PET-MAD, with D3's dispersion, relaxed 32 placings, and has a work of separation of 0.59 J/m² for this one", "BN ends, before relaxing and in one cell of its face, in BN, BN at 3.2 Å", "Si₃N₄ ends, before relaxing and in one cell of its face, in Si, N₃ at 0.6 Å, Si at 1.1 Å, Si at 1.5 Å"], "other_endings": [], "bonding": "shortest distance across 1.99 Å (Si–N, the film's atom first); contacts within 1.17 times their covalent radii and 0.7 Å of both atoms' shortest: Si–N 1.5 per nm² at 1.99 Å", "structure": {"cell_A": [[-3.753, -6.501, 0.0], [7.507, -4.334, 0.0], [0.0, 0.0, 50.4]], "symbols": "B N B N B N B N B N B N B N B N B N B N B N B N B N B N B N B N B N B N B N B N B N B N B N B N B N B N B N B N B N B N B N B N B N B N B N B N B N B N B N B N B N B N B N B N B N B N B N B N B N B N B N B N B N B N B N B N B N B N B N B N B N B N B N B N B N B N B N B N B N B N B N B N Si N N N Si Si N N Si Si N N N Si Si N N N Si Si N N Si Si N N N Si Si N N N Si Si N N Si Si N N N Si Si N N N Si Si N N Si Si N N N Si Si N N N Si Si N N Si Si N N N Si Si N N N Si Si N N Si Si N N N Si Si N N N Si Si N N Si Si N N N Si Si N N N Si Si N N Si Si N N N Si Si N N N Si Si N N Si Si N N N Si", "substrate_atoms": 144, "positions_from_the_learned_potential_A": [[-1.23, -5.06, 6.58], [0.02, -5.78, 6.58], [-0.01, -5.79, 9.91], [-1.26, -5.07, 9.91], [-1.25, -5.06, 13.27], [-0.0, -5.78, 13.27], [-0.0, -5.78, 16.51], [-1.25, -5.06, 16.51], [-1.25, -5.06, 19.87], [0.01, -5.78, 19.87], [0.04, -5.8, 23.37], [-1.25, -5.07, 23.77], [5.02, -7.22, 6.58], [-1.23, -3.61, 6.58], [-1.26, -3.62, 9.91], [4.99, -7.23, 9.91], [5.0, -7.22, 13.27], [-1.25, -3.61, 13.27], [-1.25, -3.61, 16.51], [5.0, -7.22, 16.51], [5.01, -7.22, 19.87], [-1.25, -3.61, 19.88], [-1.25, -3.58, 23.42], [5.01, -7.23, 23.28], [2.52, -7.22, 6.58], [3.77, -7.95, 6.58], [3.74, -7.96, 9.91], [2.49, -7.23, 9.91], [2.5, -7.22, 13.27], [3.75, -7.95, 13.27], [3.75, -7.95, 16.51], [2.5, -7.22, 16.51], [2.51, -7.22, 19.86], [3.76, -7.95, 19.86], [3.76, -7.95, 23.19], [2.51, -7.23, 23.12], [1.27, -5.06, 6.58], [2.52, -5.78, 6.58], [2.49, -5.79, 9.91], [1.24, -5.07, 9.91], [1.25, -5.06, 13.27], [2.5, -5.78, 13.27], [2.5, -5.78, 16.51], [1.25, -5.06, 16.51], [1.26, -5.06, 19.87], [2.51, -5.78, 19.86], [2.51, -5.78, 23.18], [1.25, -5.06, 23.28], [0.02, -2.89, 6.58], [1.27, -3.61, 6.58], [1.24, -3.62, 9.91], [-0.01, -2.9, 9.91], [-0.0, -2.89, 13.27], [1.25, -3.61, 13.27], [1.25, -3.61, 16.51], [-0.0, -2.89, 16.51], [0.01, -2.89, 19.88], [1.26, -3.61, 19.87], [1.26, -3.6, 23.29], [-0.0, -2.89, 23.31], [6.27, -5.06, 6.58], [0.02, -1.44, 6.58], [-0.01, -1.45, 9.91], [6.25, -5.07, 9.91], [6.26, -5.06, 13.27], [-0.0, -1.44, 13.27], [-0.0, -1.44, 16.51], [6.26, -5.06, 16.51], [6.26, -5.06, 19.86], [0.01, -1.45, 19.87], [-0.01, -1.44, 23.29], [6.26, -5.06, 23.15], [3.77, -5.06, 6.58], [5.02, -5.78, 6.58], [5.0, -5.79, 9.91], [3.74, -5.07, 9.91], [3.75, -5.06, 13.27], [5.0, -5.78, 13.27], [5.0, -5.78, 16.51], [3.75, -5.06, 16.51], [3.76, -5.06, 19.86], [5.01, -5.78, 19.86], [5.01, -5.77, 23.2], [3.76, -5.06, 23.14], [2.52, -2.89, 6.58], [3.77, -3.61, 6.58], [3.74, -3.62, 9.91], [2.49, -2.9, 9.91], [2.5, -2.89, 13.27], [3.75, -3.61, 13.27], [3.75, -3.61, 16.51], [2.5, -2.89, 16.51], [2.51, -2.89, 19.87], [3.76, -3.61, 19.85], [3.76, -3.62, 23.16], [2.5, -2.89, 23.16], [-2.49, -7.22, 6.58], [-1.23, -7.95, 6.58], [2.49, -1.45, 9.91], [1.24, -0.73, 9.91], [1.25, -0.72, 13.27], [-1.25, -7.95, 13.27], [-1.25, -7.95, 16.51], [1.25, -0.72, 16.51], [-2.5, -7.23, 19.87], [-1.25, -7.95, 19.87], [2.5, -1.46, 23.25], [1.25, -0.72, 23.29], [3.77, -9.39, 6.58], [-2.49, -5.78, 6.58], [-2.51, -5.79, 9.91], [3.74, -9.4, 9.91], [3.75, -9.39, 13.27], [-2.5, -5.78, 13.27], [-2.5, -5.78, 16.51], [3.75, -9.39, 16.51], [3.76, -9.39, 19.86], [-2.5, -5.78, 19.87], [-2.54, -5.8, 23.37], [3.76, -9.4, 23.17], [1.27, -9.39, 6.58], [2.52, -10.11, 6.58], [6.25, -3.62, 9.91], [4.99, -2.9, 9.91], [5.0, -2.89, 13.27], [2.5, -10.11, 13.27], [2.5, -10.11, 16.51], [5.0, -2.89, 16.51], [1.26, -9.39, 19.86], [2.51, -10.11, 19.86], [6.25, -3.62, 23.14], [1.26, -9.39, 23.1], [0.02, -7.22, 6.58], [1.27, -7.95, 6.58], [1.24, -7.96, 9.91], [-0.01, -7.23, 9.91], [-0.0, -7.22, 13.27], [1.25, -7.95, 13.27], [1.25, -7.95, 16.51], [-0.0, -7.22, 16.51], [0.01, -7.23, 19.87], [1.26, -7.95, 19.86], [1.26, -7.95, 23.13], [0.0, -7.22, 23.19], [0.29, -5.32, 43.66], [3.3, -2.99, 43.82], [1.94, -5.35, 43.77], [-0.51, -6.71, 43.48], [0.27, -8.24, 43.09], [2.69, -4.05, 42.76], [1.29, -3.59, 41.8], [0.24, -8.28, 41.34], [-1.04, -7.62, 40.39], [1.22, -3.7, 40.06], [2.06, -5.14, 39.6], [-0.36, -6.45, 39.34], [2.02, -2.33, 39.38], [1.28, -6.48, 38.85], [2.13, -2.14, 37.66], [1.39, -6.3, 37.14], [0.02, -8.67, 37.15], [1.34, -3.49, 36.93], [2.18, -4.93, 36.47], [0.71, -7.49, 36.09], [-0.56, -6.8, 35.14], [2.1, -5.07, 34.74], [0.83, -4.38, 33.79], [-0.65, -6.94, 33.41], [0.19, -8.37, 32.95], [1.51, -3.2, 32.74], [0.15, -5.57, 32.75], [3.16, -3.23, 32.23], [0.25, -5.39, 31.03], [3.29, -3.01, 30.49], [1.91, -5.42, 30.57], [-0.52, -6.71, 30.22], [0.32, -8.15, 29.78], [2.57, -4.24, 29.52], [1.28, -3.6, 28.6], [0.28, -8.2, 27.96], [-1.3, -7.91, 27.05], [1.15, -3.84, 26.87], [1.89, -5.43, 26.68], [-0.53, -6.65, 26.07], [1.9, -2.61, 26.1], [1.04, -6.87, 26.65], [2.79, -6.76, 43.66], [5.8, -4.44, 43.82], [4.44, -6.8, 43.77], [1.99, -8.15, 43.48], [2.77, -9.69, 43.09], [5.19, -5.5, 42.76], [3.79, -5.04, 41.8], [2.75, -9.73, 41.34], [1.46, -9.07, 40.39], [3.73, -5.15, 40.06], [4.56, -6.58, 39.6], [2.14, -7.89, 39.34], [4.52, -3.77, 39.38], [3.79, -7.92, 38.85], [4.63, -3.58, 37.66], [3.89, -7.74, 37.14], [2.53, -10.12, 37.15], [3.85, -4.94, 36.93], [4.69, -6.37, 36.47], [3.21, -8.93, 36.09], [1.94, -8.24, 35.14], [4.6, -6.52, 34.74], [3.33, -5.83, 33.79], [1.85, -8.38, 33.41], [2.7, -9.82, 32.95], [4.02, -4.64, 32.74], [2.65, -7.01, 32.75], [5.66, -4.67, 32.23], [2.75, -6.83, 31.03], [5.8, -4.46, 30.49], [4.41, -6.86, 30.57], [1.99, -8.16, 30.22], [2.83, -9.6, 29.78], [5.09, -5.69, 29.52], [3.82, -4.99, 28.61], [2.81, -9.66, 27.96], [5.0, -2.94, 26.98], [3.63, -5.32, 26.91], [4.4, -6.88, 26.68], [2.0, -8.14, 26.05], [4.33, -4.1, 26.07], [3.58, -8.34, 26.65], [-2.21, -3.87, 43.66], [0.8, -1.55, 43.82], [-0.56, -3.91, 43.77], [-3.02, -5.27, 43.48], [-2.23, -6.8, 43.09], [0.19, -2.61, 42.76], [-1.21, -2.15, 41.8], [-2.26, -6.84, 41.34], [-3.54, -6.18, 40.39], [-1.28, -2.26, 40.06], [-0.44, -3.69, 39.6], [-2.87, -5.0, 39.34], [-0.49, -0.88, 39.38], [-1.22, -5.04, 38.85], [-0.37, -0.69, 37.66], [-1.11, -4.85, 37.14], [-2.48, -7.23, 37.15], [-1.16, -2.05, 36.93], [-0.32, -3.48, 36.47], [-1.8, -6.04, 36.09], [-3.07, -5.36, 35.14], [-0.4, -3.63, 34.74], [-1.67, -2.94, 33.79], [-3.15, -5.5, 33.41], [-2.31, -6.93, 32.95], [-0.99, -1.75, 32.74], [-2.36, -4.12, 32.75], [0.66, -1.78, 32.23], [-2.25, -3.94, 31.03], [0.78, -1.59, 30.53], [-0.6, -3.97, 30.58], [-3.01, -5.28, 30.22], [-2.2, -6.75, 29.79], [0.08, -2.79, 29.53], [-1.21, -2.16, 28.6], [-2.37, -7.04, 28.11], [0.09, -0.05, 27.04], [-1.35, -2.39, 26.87], [-0.56, -3.9, 26.46], [-2.96, -5.26, 26.07], [6.84, -5.46, 26.09], [-1.31, -5.2, 25.72]], "relaxed_positions_A": [[-1.23, -5.06, 6.58], [0.02, -5.78, 6.58], [-0.01, -5.79, 9.91], [-1.26, -5.07, 9.91], [-1.25, -5.06, 13.27], [0.0, -5.78, 13.27], [0.0, -5.78, 16.51], [-1.25, -5.06, 16.51], [-1.24, -5.06, 19.81], [0.01, -5.78, 19.81], [0.05, -5.79, 23.3], [-1.24, -5.05, 23.68], [5.02, -7.22, 6.58], [-1.23, -3.61, 6.58], [-1.26, -3.62, 9.91], [4.99, -7.23, 9.91], [5.0, -7.22, 13.27], [-1.25, -3.61, 13.27], [-1.25, -3.61, 16.51], [5.0, -7.22, 16.51], [5.02, -7.23, 19.8], [-1.24, -3.62, 19.82], [-1.24, -3.56, 23.36], [5.02, -7.22, 23.2], [2.52, -7.22, 6.58], [3.77, -7.95, 6.58], [3.74, -7.96, 9.91], [2.49, -7.23, 9.91], [2.5, -7.22, 13.27], [3.75, -7.95, 13.27], [3.75, -7.95, 16.51], [2.5, -7.22, 16.51], [2.51, -7.23, 19.79], [3.77, -7.95, 19.8], [3.76, -7.94, 23.1], [2.52, -7.21, 23.02], [1.27, -5.06, 6.58], [2.52, -5.78, 6.58], [2.49, -5.79, 9.91], [1.24, -5.07, 9.91], [1.25, -5.06, 13.27], [2.5, -5.78, 13.27], [2.5, -5.78, 16.51], [1.25, -5.06, 16.51], [1.27, -5.06, 19.8], [2.51, -5.79, 19.79], [2.52, -5.77, 23.08], [1.26, -5.05, 23.21], [0.02, -2.89, 6.58], [1.27, -3.61, 6.58], [1.24, -3.62, 9.91], [-0.01, -2.9, 9.91], [0.0, -2.89, 13.27], [1.25, -3.61, 13.27], [1.25, -3.61, 16.51], [0.0, -2.89, 16.51], [0.01, -2.89, 19.81], [1.26, -3.62, 19.8], [1.27, -3.59, 23.21], [0.01, -2.88, 23.23], [6.27, -5.06, 6.58], [0.02, -1.44, 6.58], [-0.01, -1.45, 9.91], [6.25, -5.07, 9.91], [6.26, -5.06, 13.27], [0.0, -1.44, 13.27], [0.0, -1.44, 16.51], [6.26, -5.06, 16.51], [6.27, -5.07, 19.8], [0.02, -1.45, 19.81], [-0.0, -1.43, 23.19], [6.27, -5.04, 23.04], [3.77, -5.06, 6.58], [5.02, -5.78, 6.58], [5.0, -5.79, 9.91], [3.74, -5.07, 9.91], [3.75, -5.06, 13.27], [5.0, -5.78, 13.27], [5.0, -5.78, 16.51], [3.75, -5.06, 16.51], [3.76, -5.06, 19.79], [5.01, -5.78, 19.79], [5.02, -5.76, 23.09], [3.77, -5.05, 23.02], [2.52, -2.89, 6.58], [3.77, -3.61, 6.58], [3.74, -3.62, 9.91], [2.49, -2.9, 9.91], [2.5, -2.89, 13.27], [3.75, -3.61, 13.27], [3.75, -3.61, 16.51], [2.5, -2.89, 16.51], [2.52, -2.9, 19.8], [3.77, -3.62, 19.78], [3.76, -3.6, 23.05], [2.51, -2.88, 23.06], [-2.49, -7.22, 6.58], [-1.23, -7.95, 6.58], [2.49, -1.45, 9.91], [1.24, -0.73, 9.91], [1.25, -0.72, 13.27], [-1.25, -7.95, 13.27], [-1.25, -7.95, 16.51], [1.25, -0.72, 16.51], [-2.48, -7.23, 19.81], [-1.23, -7.96, 19.8], [2.51, -1.44, 23.16], [1.26, -0.71, 23.21], [3.77, -9.39, 6.58], [-2.49, -5.78, 6.58], [-2.51, -5.79, 9.91], [3.74, -9.4, 9.91], [3.75, -9.39, 13.27], [-2.5, -5.78, 13.27], [-2.5, -5.78, 16.51], [3.75, -9.39, 16.51], [3.77, -9.39, 19.8], [-2.49, -5.79, 19.81], [-2.53, -5.79, 23.3], [3.77, -9.38, 23.08], [1.27, -9.39, 6.58], [2.52, -10.11, 6.58], [6.25, -3.62, 9.91], [4.99, -2.9, 9.91], [5.0, -2.89, 13.27], [2.5, -10.11, 13.27], [2.5, -10.11, 16.51], [5.0, -2.89, 16.51], [1.27, -9.4, 19.79], [2.52, -10.12, 19.79], [6.26, -3.6, 23.03], [1.26, -9.38, 22.97], [0.02, -7.22, 6.58], [1.27, -7.95, 6.58], [1.24, -7.96, 9.91], [-0.01, -7.23, 9.91], [0.0, -7.22, 13.27], [1.25, -7.95, 13.27], [1.25, -7.95, 16.51], [0.0, -7.22, 16.51], [0.01, -7.23, 19.8], [1.26, -7.95, 19.79], [1.27, -7.94, 23.02], [0.01, -7.21, 23.1], [0.29, -5.32, 43.63], [3.3, -2.99, 43.78], [1.93, -5.36, 43.74], [-0.52, -6.71, 43.45], [0.26, -8.25, 43.05], [2.69, -4.05, 42.72], [1.28, -3.59, 41.76], [0.24, -8.29, 41.3], [-1.05, -7.63, 40.36], [1.22, -3.7, 40.02], [2.06, -5.14, 39.57], [-0.37, -6.45, 39.31], [2.01, -2.33, 39.34], [1.28, -6.48, 38.82], [2.12, -2.14, 37.62], [1.39, -6.3, 37.1], [0.02, -8.68, 37.11], [1.34, -3.5, 36.9], [2.18, -4.93, 36.43], [0.7, -7.49, 36.06], [-0.57, -6.8, 35.1], [2.1, -5.07, 34.71], [0.82, -4.38, 33.75], [-0.65, -6.94, 33.38], [0.19, -8.38, 32.91], [1.51, -3.2, 32.7], [0.14, -5.57, 32.71], [3.16, -3.23, 32.19], [0.25, -5.39, 31.0], [3.28, -3.02, 30.45], [1.9, -5.42, 30.54], [-0.52, -6.72, 30.18], [0.31, -8.16, 29.73], [2.57, -4.25, 29.48], [1.27, -3.61, 28.56], [0.28, -8.2, 27.91], [-1.3, -7.92, 26.99], [1.15, -3.84, 26.82], [1.89, -5.43, 26.64], [-0.53, -6.66, 26.01], [1.91, -2.62, 26.05], [1.04, -6.87, 26.57], [2.79, -6.77, 43.63], [5.8, -4.44, 43.78], [4.44, -6.8, 43.74], [1.98, -8.16, 43.45], [2.77, -9.69, 43.05], [5.19, -5.5, 42.72], [3.79, -5.04, 41.76], [2.74, -9.73, 41.3], [1.46, -9.07, 40.36], [3.72, -5.15, 40.02], [4.56, -6.58, 39.57], [2.13, -7.89, 39.31], [4.51, -3.78, 39.34], [3.78, -7.93, 38.82], [4.63, -3.59, 37.62], [3.89, -7.75, 37.1], [2.52, -10.12, 37.11], [3.84, -4.94, 36.9], [4.68, -6.38, 36.43], [3.2, -8.93, 36.06], [1.93, -8.25, 35.1], [4.6, -6.52, 34.71], [3.33, -5.83, 33.75], [1.85, -8.39, 33.38], [2.69, -9.82, 32.91], [4.01, -4.64, 32.7], [2.64, -7.02, 32.71], [5.66, -4.68, 32.19], [2.75, -6.84, 31.0], [5.79, -4.47, 30.45], [4.4, -6.86, 30.54], [1.98, -8.16, 30.17], [2.83, -9.61, 29.73], [5.09, -5.7, 29.48], [3.81, -5.0, 28.57], [2.8, -9.66, 27.91], [5.0, -2.94, 26.93], [3.63, -5.32, 26.86], [4.4, -6.88, 26.64], [1.99, -8.14, 25.99], [4.33, -4.1, 26.03], [3.58, -8.33, 26.57], [-2.22, -3.88, 43.63], [0.79, -1.55, 43.78], [-0.57, -3.91, 43.74], [-3.02, -5.27, 43.45], [-2.24, -6.8, 43.05], [0.18, -2.61, 42.72], [-1.22, -2.15, 41.76], [-2.26, -6.84, 41.3], [-3.55, -6.18, 40.36], [-1.28, -2.26, 40.02], [-0.44, -3.69, 39.57], [-2.87, -5.01, 39.31], [-0.49, -0.89, 39.34], [-1.22, -5.04, 38.82], [-0.38, -0.7, 37.62], [-1.12, -4.86, 37.1], [-2.48, -7.23, 37.11], [-1.16, -2.05, 36.9], [-0.32, -3.49, 36.43], [-1.8, -6.04, 36.06], [-3.07, -5.36, 35.1], [-0.41, -3.63, 34.71], [-1.68, -2.94, 33.75], [-3.16, -5.5, 33.38], [-2.31, -6.93, 32.91], [-0.99, -1.75, 32.7], [-2.36, -4.13, 32.71], [0.65, -1.79, 32.19], [-2.25, -3.95, 31.0], [0.77, -1.59, 30.49], [-0.6, -3.97, 30.55], [-3.02, -5.28, 30.18], [-2.21, -6.75, 29.74], [0.08, -2.8, 29.49], [-1.22, -2.17, 28.56], [-2.37, -7.04, 28.05], [0.09, -0.05, 26.99], [-1.35, -2.39, 26.82], [-0.56, -3.9, 26.4], [-2.96, -5.26, 26.01], [6.83, -5.46, 26.04], [-1.31, -5.2, 25.67]], "largest_force_eV_per_A": 0.203}, "notes_on_the_results": {"warnings": ["Alone, the slab of Si₃N₄ has states deep in its gap, as a face that isn't fully reconstructed does. Its bare levels, the dipole and the work may therefore be far from a real surface's, and so may the line-up where the crystals hardly bond."]}, "run_times": ["structure search with the learned potential PET-MAD and D3 (270 atoms): 1,227 s on 16 vCPUs (AMD EPYC).", "r²SCAN+rVV10 potentials and edges of a bulk crystal in our DFT code, 2 runs (4 to 14 atoms): 3 to 7 s each on 16 vCPUs (AMD EPYC).", "HSE06 band edges of a bulk crystal in our DFT code, 2 runs (4 to 14 atoms): 4 to 12 s each on 16 vCPUs (AMD EPYC).", "r²SCAN+rVV10 relaxation of a slab in our DFT code, 3 runs (126 to 270 atoms): 55 to 334 s each on 16 vCPUs (AMD EPYC).", "r²SCAN+rVV10 single point of a slab in our DFT code, 3 runs (126 to 270 atoms): 48 to 303 s each on 16 vCPUs (AMD EPYC)."]}